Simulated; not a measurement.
{"formula": "RaTaF7", "space_group": "P2_1/m", "property": "Bader charges", "method": {"name": "r²SCAN, with Bader's analysis of the density", "program": "our DFT code", "known_error": "In our tests on over 100 crystals, our DFT code's and VASP's mean charges of an element differed by 0.01 e in the median, and by about 0.3 e at most, in perchlorates, where our DFT code's match a calculation with all the electrons."}, "notes": ["Sites are numbered by element in the order of the structure's list, and are given only where an element's atoms differ by 0.05 e or more.", "A Bader charge is not an oxidation state: in a salt it's usually smaller, and in an alloy it also counts how the atoms share the space.", "Our own script averages the atoms' charges, and gives any maximum of the density on a bond between two like atoms of a non-metal or metalloid to those atoms.", "The values leave out spin–orbit coupling.", "The remaining notes are on the crystal's structure and ground state.", "Nearly all the compounds of Ra from which the hull is built are copies of like elements' compounds, so a missing competing phase is likelier than usual.", "The gap of a halide in r²SCAN is typically 25 to 35% too narrow, by our tests."], "caution": "The crystal's structure or ground state is in some doubt; see the notes after the results.", "structure": {"cell": {"a": 5.047, "b": 7.655, "c": 7.154, "beta": 94.02}, "sites": [["Ra", "2e", 0.0354, 0.25, 0.3073], ["Ta", "2e", 0.4539, 0.25, 0.7822], ["F", "2e", 0.1536, 0.25, 0.935], ["F", "2e", 0.6122, 0.25, 0.0409], ["F", "2e", 0.5823, 0.25, 0.5252], ["F", "4f", 0.2026, 0.0819, 0.6476], ["F", "4f", 0.3356, 0.541, 0.2082]], "relaxed_in": "r²SCAN", "starting_structure": "a guess, made by putting other elements into another crystal's structure, with its cell estimated from like compounds, by learned potentials and a fit to DFT's volumes"}, "values": {"mean_charges_e": {"Ra": 1.83, "Ta": 3.29, "F": -0.73}, "charges_of_unlike_sites_e": {"F1": -0.71, "F2": -0.73, "F3": -0.75, "F4": -0.76, "F5": -0.71}, "mean_basin_volumes_Å3": {"Ra": 27.3, "Ta": 8.6, "F": 14.5}}, "ground_state": {"method": "r²SCAN", "program": "our DFT code", "energy_above_hull_meV_per_atom": 12, "magnetic_order": "none"}, "notes_on_the_results": {"notes": ["The remaining notes are on the crystal's structure and ground state.", "The crystal lies 12 meV per atom above another structure of this formula, one built by analogy with a form of BaTaF₇, in space group Pa-3."]}, "run_times": {"this_property": ["Our DFT code, r²SCAN single point with Bader charges (18 atoms, 144 k-points): 21 s on 16 vCPUs (Intel Xeon)."]}}